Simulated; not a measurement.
{"formula": "MgTa4Se8", "space_group": "P6_3/mmc", "property": "Bader charges", "method": {"name": "r²SCAN, with Bader's analysis of the density", "program": "our DFT code", "known_error": "In our tests on over 100 crystals, our DFT code's and VASP's mean charges of an element differed by 0.01 e in the median, and by about 0.3 e at most, in perchlorates, where our DFT code's match a calculation with all the electrons."}, "notes": ["Sites are numbered by element in the order of the structure's list, and are given only where an element's atoms differ by 0.05 e or more.", "A Bader charge is not an oxidation state: in a salt it's usually smaller, and in an alloy it also counts how the atoms share the space.", "Our own script averages the atoms' charges, and gives any maximum of the density on a bond between two like atoms of a non-metal or metalloid to those atoms.", "Electrons between the atoms, as in an electride, count as an atom's unless the density has a maximum there.", "The values leave out spin–orbit coupling."], "structure": {"cell": {"a": 6.961, "c": 13.455}, "sites": [["Mg", "2a", 0, 0, 0], ["Ta", "2b", 0, 0, 0.25], ["Ta", "6h", 0.4874, 0.9748, 0.25], ["Se", "4f", "1/3", "2/3", 0.1192], ["Se", "12k", 0.1698, 0.3396, 0.6293]], "relaxed_in": "r²SCAN", "starting_structure": "a guess, made by putting other elements into another crystal's structure, and relaxing or resizing it with learned potentials"}, "values": {"mean_charges_e": {"Mg": 1.69, "Ta": 1.53, "Se": -0.98}, "charges_of_unlike_sites_e": {"Se1": -0.82, "Se2": -1.03}, "mean_basin_volumes_Å3": {"Mg": 6.0, "Ta": 14.4, "Se": 27.4}}, "ground_state": {"method": "r²SCAN", "program": "our DFT code", "energy_above_hull_meV_per_atom": 0, "magnetic_order": "none"}, "run_times": {"this_property": ["Our DFT code, r²SCAN single point with Bader charges (26 atoms, 196 k-points): 56 s on 16 vCPUs (Intel Xeon)."]}}